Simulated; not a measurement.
{"material": "R-3m RbLuO₂(10-14) on P4mm BaTiO₃(210)", "family": "junctions of semiconductors and insulators", "design": {"substrate": "BaTiO3", "film": "RbLuO2", "fit": 1}, "method": "One abrupt interface between two stoichiometric slabs in vacuum, at 0 K, with the film strained to the substrate. Indices are on the axes of each space group's standard setting. Each crystal was relaxed beforehand in r²SCAN+rVV10 in VASP. The learned potential PET-MAD ranked its faces and endings, and with D3 chose the arrangement, and but for magnetic metals and some other magnets set the film's thinning and inner displacements and each slab's far face, which DFT holds as they are. r²SCAN+rVV10 in our DFT code (PAW, 480 eV, dipole correction) relaxed up to 6 Å on each side of the interface, and the same atoms of each slab alone, for up to three pairs of endings. The values are those of the pair with the highest work of separation less the cost of its two cuts, which is the potential's less what the bare slabs gain in DFT. Band edges are those of the unstrained bulk crystals in HSE06, plus any spin–orbit shift from r²SCAN in VASP, lined up by the atoms' potentials in each slab's middle, and followed to the interface along any field there.", "check_against_measurements": {"summary": "The valence offsets were compared with published measurements on 103 pairs, whatever face was measured, and the conduction offsets on 40, many of them derived from measured gaps. They were 0.91 and 0.93 eV off (root mean square). Half of the valence offsets were within 0.38 eV, but 19 missed by over 1 eV, and the worst by 3.9 eV. Sorted afterwards, those with a face that is said to be made neutral by a partly filled plane, or with a warning of a field, did no better than predicting no change, and those with a gap of over 6 eV were about 1.2 eV off. The work and the dipole are unchecked. About a fifth of the library was added after this comparison: most of its magnets, ordered alloys and semimetals, every crystal of over 24 atoms, and those with Pr, Nd or a noble gas.", "properties": {"valence offset": {"bar": "missed, with a mean error in a change of 0.92 eV, against a bar of 0.35 and 1.76 for predicting no change", "least_change_taken_as_resolved": "0.95 eV"}, "conduction offset": {"bar": "missed, with a mean error in a change of 0.70 eV, against a bar of 0.35 and 1.42 for predicting no change", "least_change_taken_as_resolved": "0.95 eV"}}}, "known_limit": "Where our DFT code holds a lanthanide's 4f shell in the core, it uses pslibrary's PAW files with an added f projector. That projector was set by agreement with VASP, so a repeat in VASP isn't wholly independent.", "warnings": ["The 4f electrons of Lu are held in the core, as for a trivalent atom, by pslibrary's PAW files with an added f projector that was set by agreement with VASP.", "Nothing tests how far the two crystals would react in time, or whether this interface could be grown. Other faces, endings or oxygen contents can give very different values."], "caution": "Some of these results are doubtful; see the notes after them.", "substrate": {"formula": "BaTiO3", "space_group": "P4mm", "lattice_lengths_A": [3.976, 3.976, 4.038], "face": "(210)", "cells_in_the_ending": 1, "outer_planes_before_relaxing": "TiO₂, BaO at 0.9 Å, TiO₂ at 1.8 Å, BaO at 2.7 Å", "on_the_relaxed_bare_face": "each element's outermost atom lies at a depth of 0.0 Å for O, 0.4 Å for Ti and 1.1 Å for Ba", "hse06_gap_eV": 3.28, "r2scan_rvv10_gap_without_spin_orbit_coupling_eV": 2.21, "spin_orbit_coupling_included": true, "bare_ionisation_energy_eV": 6.37, "bare_electron_affinity_eV": 3.09}, "film": {"formula": "RbLuO2", "space_group": "R-3m", "lattice_lengths_A": [3.366, 3.366, 19.334], "face": "(10-14)", "cells_in_the_ending": 1, "outer_planes_before_relaxing": "RbLuO, O at 0.5 Å, RbLuO at 2.7 Å", "on_the_relaxed_bare_face": "each element's outermost atom lies at a depth of 0.0 Å for Rb, 0.3 Å for O and 0.7 Å for Lu", "note": "The lattice lengths are the unstrained crystal's, and the bare levels the strained film's.", "hse06_gap_eV": 5.17, "r2scan_rvv10_gap_without_spin_orbit_coupling_eV": 4.17, "spin_orbit_coupling_included": true, "bare_ionisation_energy_eV": 4.26, "bare_electron_affinity_eV": -0.91}, "fit": "3 cells of RbLuO₂(10-14) on 2 of BaTiO₃(210), with [12-3-1] along [001], in 71.8 Å² and 206 atoms; the film is strained by −2.1% and −3.6% in the plane and +1.8% along its normal", "values": {"valence_offset_eV": 0.67, "conduction_offset_eV": 2.55, "work_of_separation_J_per_m2": 1.3, "shortest_distance_across_A": 1.84, "interface_dipole_eV": -1.45, "alignment": "staggered (type II), with the lower conduction edge in BaTiO₃ and the higher valence edge in RbLuO₂"}, "standard_errors": {}, "definitions": {"valence_offset_eV": "The film's valence edge less the substrate's.", "conduction_offset_eV": "The film's conduction edge less the substrate's.", "work_of_separation_J_per_m2": "The energy to part the interface into two relaxed slabs, with the film still strained.", "shortest_distance_across_A": "The shortest distance between an atom of the substrate and one of the film.", "interface_dipole_eV": "How far joining raises the film's levels against the substrate's, from where a common vacuum level puts them."}, "search": ["the learned potential PET-MAD, with D3's dispersion, relaxed 64 placings of 2 pairs of endings, and has a work of separation of 1.34 J/m² for this one", "BaTiO₃ ends, before relaxing and in one cell of its face, in TiO₂, BaO at 0.9 Å, TiO₂ at 1.8 Å, BaO at 2.7 Å", "RbLuO₂ ends, before relaxing and in one cell of its face, in RbLuO, O at 0.5 Å, RbLuO at 2.7 Å"], "other_endings": ["in the same DFT with BaTiO₃ ending in BaO, TiO₂ at 0.9 Å, BaO at 1.8 Å, TiO₂ at 2.7 Å, which ranks 0.46 J/m² behind: valence offset +0.34 eV, conduction offset +2.23 eV, dipole −0.53 eV and work of separation 0.84 J/m², with a bare ionisation energy of 5.13 eV for BaTiO₃ and Lu–O nearest across (its joined cell's furthest atom, of Rb, moved 0.73 Å; less sure, for a field in a slab)"], "bonding": "shortest distance across 1.84 Å (O–Ti, the film's atom first); contacts within 1.17 times their covalent radii and 0.7 Å of both atoms' shortest: O–Ti 1.4 per nm² at 1.84 Å, Lu–O 2.8 per nm² at 2.18–2.53 Å, Rb–O 5.6 per nm² at 2.63–3.06 Å, O–Ba 1.4 per nm² at 2.87 Å, Rb–Ba 1.4 per nm² at 3.47 Å", "structure": {"cell_A": [[-8.076, 0.0, 0.0], [-4.038, -8.891, 0.0], [0.0, 0.0, 53.76]], "symbols": "Ba O Ti O O Ba O Ti O O Ba O Ti O O Ba O Ti O O Ba O Ti O O Ba O Ti O O Ba O Ti O O Ba O Ti O O Ba O Ti O O Ba O Ti O O Ba O Ti O O Ba O Ti O O Ba O Ti O O Ba O Ti O O Ba O Ti O O Ba O Ti O O Ba O Ti O O Ba O Ti O O Ba O Ti O O Ba O Ti O O Ba O Ti O O Ba O Ti O O O Rb Lu O O Rb Lu O O Rb Lu O O Rb Lu O O Rb Lu O O Rb Lu O O Rb Lu O O Rb Lu O O Rb Lu O O Rb Lu O O Rb Lu O O Rb Lu O O Rb Lu O O Rb Lu O O Rb Lu O O Rb Lu O O Rb Lu O O Rb Lu O O Rb Lu O O Rb Lu O O Rb Lu O O Rb Lu O O Rb Lu O O Rb Lu O", "substrate_atoms": 110, "positions_from_the_learned_potential_A": [[-8.1, -3.46, 7.13], [-6.11, -7.74, 7.0], [-6.02, -6.32, 7.97], [-4.11, -5.99, 7.79], [-6.1, -1.85, 7.85], [-8.06, -8.87, 8.43], [-6.12, -4.34, 8.58], [-6.03, -2.58, 9.56], [-4.11, -2.63, 9.59], [-6.1, -7.08, 9.64], [-8.07, -5.29, 10.53], [-6.12, -0.85, 10.48], [-5.96, -8.03, 11.4], [-4.14, -8.0, 11.36], [-6.1, -3.57, 11.4], [-8.06, -1.78, 12.27], [-6.1, -6.22, 12.27], [-5.99, -4.45, 13.16], [-4.12, -4.45, 13.16], [-2.06, 0.0, 13.16], [-8.06, -7.11, 14.05], [-6.1, -2.67, 14.05], [-5.99, -0.89, 14.93], [-4.12, -0.89, 14.93], [-6.1, -5.33, 14.93], [-8.06, -3.56, 15.82], [-6.1, -8.0, 15.82], [-5.99, -6.22, 16.71], [-4.12, -6.22, 16.71], [-6.1, -1.78, 16.71], [-4.03, 0.0, 17.6], [-6.1, -4.45, 17.6], [-5.99, -2.67, 18.49], [-4.12, -2.67, 18.49], [-6.1, -7.11, 18.49], [-8.06, -5.33, 19.38], [-6.1, -0.89, 19.38], [-5.99, -8.0, 20.27], [-4.12, -8.0, 20.27], [-6.1, -3.56, 20.27], [-8.03, -1.72, 21.18], [-6.1, -6.19, 21.16], [-5.95, -4.41, 21.99], [-4.11, -4.47, 22.09], [-6.11, -8.85, 22.03], [-8.12, -7.24, 22.84], [-6.1, -2.74, 23.01], [-6.0, -1.01, 24.19], [-4.19, -0.92, 23.93], [-6.15, -5.42, 23.78], [-8.06, -3.55, 24.61], [-6.01, -8.1, 24.81], [-6.26, -6.38, 25.29], [-5.01, -5.63, 26.24], [-6.13, -1.96, 25.72], [-4.06, -3.46, 7.13], [-10.15, -7.74, 7.0], [-10.06, -6.32, 7.97], [-8.14, -5.99, 7.79], [-2.06, -1.85, 7.85], [-12.1, -8.87, 8.43], [-2.08, -4.34, 8.58], [-1.99, -2.58, 9.56], [-8.15, -2.63, 9.59], [-10.14, -7.08, 9.64], [-4.03, -5.29, 10.53], [-2.08, -0.85, 10.48], [-10.0, -8.03, 11.4], [-8.17, -8.0, 11.36], [-2.07, -3.57, 11.4], [-4.03, -1.78, 12.27], [-10.14, -6.22, 12.27], [-10.03, -4.45, 13.16], [-8.16, -4.45, 13.16], [-6.1, 0.0, 13.16], [-4.03, -7.11, 14.05], [-2.06, -2.67, 14.05], [-1.95, -0.89, 14.93], [-8.16, -0.89, 14.93], [-10.14, -5.33, 14.93], [-4.03, -3.56, 15.82], [-10.14, -8.0, 15.82], [-10.03, -6.22, 16.71], [-8.16, -6.22, 16.71], [-2.06, -1.78, 16.71], [-8.06, 0.0, 17.6], [-2.06, -4.45, 17.6], [-1.95, -2.67, 18.49], [-8.16, -2.67, 18.49], [-10.14, -7.11, 18.49], [-4.03, -5.33, 19.38], [-2.06, -0.89, 19.38], [-10.03, -8.0, 20.27], [-8.16, -8.0, 20.27], [-2.06, -3.56, 20.27], [-4.05, -1.71, 21.23], [-10.16, -6.18, 21.23], [-1.99, -4.35, 21.92], [-8.22, -4.47, 22.11], [-10.13, -8.82, 21.99], [-3.98, -7.2, 22.92], [-2.09, -2.72, 22.91], [-1.87, -0.99, 23.97], [-8.1, -0.96, 23.78], [-10.25, -5.36, 24.37], [-4.01, -3.49, 24.94], [-10.24, -8.07, 24.93], [-9.89, -6.49, 25.71], [-8.05, -6.17, 25.84], [-1.91, -2.0, 25.43], [-8.33, -6.87, 46.35], [-5.71, -0.37, 46.76], [-1.03, -1.87, 46.0], [-4.34, -8.64, 45.87], [-0.96, -1.83, 43.87], [-9.12, -7.18, 43.69], [-4.3, -8.63, 43.62], [-6.37, -0.63, 43.29], [-4.36, -8.67, 41.35], [-7.06, -8.05, 41.05], [-6.39, -0.63, 41.05], [-9.76, -7.42, 40.75], [-6.38, -0.67, 38.81], [-1.0, -0.05, 38.51], [-9.75, -7.45, 38.5], [-7.74, -8.31, 38.21], [-9.74, -7.48, 36.27], [-7.06, -0.94, 35.97], [-7.73, -8.34, 35.96], [-1.68, -0.31, 35.67], [-7.73, -8.37, 33.72], [-10.42, -7.75, 33.43], [-1.67, -0.33, 33.42], [-7.74, -1.2, 33.12], [-1.69, -0.34, 31.21], [-8.42, -8.69, 30.85], [-7.79, -1.26, 30.83], [-11.12, -8.02, 30.56], [-7.83, -1.24, 28.6], [-9.13, -3.5, 27.88], [-5.77, -2.07, 28.13], [-5.19, -0.03, 28.23], [-9.68, -3.91, 46.35], [-3.02, -6.3, 46.76], [-6.42, -7.79, 46.0], [-5.68, -5.68, 45.87], [-6.34, -7.76, 43.87], [-2.39, -4.22, 43.69], [-5.65, -5.66, 43.62], [-3.68, -6.56, 43.29], [-5.71, -5.71, 41.35], [-8.41, -5.09, 41.05], [-3.69, -6.56, 41.05], [-3.03, -4.46, 40.75], [-3.69, -6.59, 38.81], [-6.39, -5.97, 38.51], [-3.02, -4.48, 38.5], [-9.08, -5.35, 38.21], [-3.01, -4.52, 36.27], [-4.37, -6.86, 35.97], [-9.08, -5.37, 35.96], [-7.06, -6.23, 35.67], [-9.07, -5.41, 33.72], [-3.69, -4.79, 33.43], [-7.06, -6.26, 33.42], [-5.04, -7.12, 33.12], [-7.09, -6.26, 31.2], [-9.76, -5.62, 30.86], [-5.09, -7.16, 30.87], [-4.39, -5.06, 30.54], [-5.08, -7.21, 28.7], [-2.46, -0.48, 27.47], [-11.19, -8.14, 28.42], [-10.56, -6.17, 27.42], [-2.95, -0.94, 46.35], [-4.36, -3.33, 46.76], [-7.76, -4.83, 46.0], [-7.03, -2.71, 45.87], [-7.69, -4.8, 43.87], [-3.74, -1.26, 43.69], [-6.99, -2.7, 43.62], [-5.02, -3.6, 43.29], [-7.05, -2.74, 41.35], [-1.68, -2.12, 41.05], [-5.04, -3.59, 41.05], [-4.37, -1.49, 40.75], [-5.03, -3.63, 38.81], [-7.73, -3.01, 38.51], [-4.37, -1.52, 38.5], [-2.35, -2.38, 38.21], [-4.36, -1.56, 36.27], [-5.71, -3.9, 35.97], [-2.35, -2.41, 35.96], [-8.41, -3.27, 35.67], [-2.34, -2.45, 33.72], [-5.04, -1.82, 33.43], [-8.4, -3.3, 33.42], [-6.39, -4.16, 33.12], [-8.44, -3.32, 31.17], [-3.02, -2.63, 30.57], [-6.4, -4.16, 30.84], [-5.77, -2.11, 30.52], [-6.47, -4.19, 28.62], [-7.76, -6.59, 28.47], [-4.56, -5.1, 28.28], [-3.87, -3.11, 27.87]], "relaxed_positions_A": [[-8.1, -3.46, 7.13], [-6.11, -7.74, 7.0], [-6.02, -6.32, 7.97], [-4.11, -5.99, 7.79], [-6.1, -1.85, 7.85], [-8.06, -8.87, 8.43], [-6.12, -4.34, 8.58], [-6.03, -2.58, 9.56], [-4.11, -2.63, 9.59], [-6.1, -7.08, 9.64], [-8.07, -5.29, 10.53], [-6.12, -0.85, 10.48], [-5.96, -8.03, 11.4], [-4.14, -8.0, 11.36], [-6.1, -3.57, 11.4], [-8.06, -1.78, 12.27], [-6.1, -6.22, 12.27], [-5.99, -4.45, 13.16], [-4.12, -4.45, 13.16], [-2.06, 0.0, 13.16], [-8.06, -7.11, 14.05], [-6.1, -2.67, 14.05], [-5.99, -0.89, 14.93], [-4.12, -0.89, 14.93], [-6.1, -5.33, 14.93], [-8.06, -3.56, 15.82], [-6.1, -8.0, 15.82], [-5.99, -6.22, 16.71], [-4.12, -6.22, 16.71], [-6.1, -1.78, 16.71], [-4.03, 0.0, 17.6], [-6.1, -4.45, 17.6], [-5.99, -2.67, 18.49], [-4.12, -2.67, 18.49], [-6.1, -7.11, 18.49], [-8.06, -5.33, 19.38], [-6.1, -0.89, 19.38], [-5.99, -8.0, 20.27], [-4.12, -8.0, 20.27], [-6.1, -3.56, 20.27], [-8.03, -1.72, 21.19], [-6.11, -6.2, 21.14], [-5.94, -4.41, 22.01], [-4.1, -4.48, 22.08], [-6.11, -8.85, 22.01], [-8.12, -7.24, 22.84], [-6.1, -2.75, 22.98], [-6.0, -1.0, 24.19], [-4.18, -0.93, 23.91], [-6.15, -5.42, 23.77], [-8.05, -3.54, 24.64], [-6.01, -8.09, 24.79], [-6.26, -6.38, 25.29], [-5.01, -5.62, 26.23], [-6.13, -1.96, 25.7], [-4.06, -3.46, 7.13], [-10.15, -7.74, 7.0], [-10.06, -6.32, 7.97], [-8.14, -5.99, 7.79], [-2.06, -1.85, 7.85], [-12.1, -8.87, 8.43], [-2.08, -4.34, 8.58], [-1.99, -2.58, 9.56], [-8.15, -2.63, 9.59], [-10.14, -7.08, 9.64], [-4.03, -5.29, 10.53], [-2.08, -0.85, 10.48], [-10.0, -8.03, 11.4], [-8.17, -8.0, 11.36], [-2.07, -3.57, 11.4], [-4.03, -1.78, 12.27], [-10.14, -6.22, 12.27], [-10.03, -4.45, 13.16], [-8.16, -4.45, 13.16], [-6.1, 0.0, 13.16], [-4.03, -7.11, 14.05], [-2.06, -2.67, 14.05], [-1.95, -0.89, 14.93], [-8.16, -0.89, 14.93], [-10.14, -5.33, 14.93], [-4.03, -3.56, 15.82], [-10.14, -8.0, 15.82], [-10.03, -6.22, 16.71], [-8.16, -6.22, 16.71], [-2.06, -1.78, 16.71], [-8.06, 0.0, 17.6], [-2.06, -4.45, 17.6], [-1.95, -2.67, 18.49], [-8.16, -2.67, 18.49], [-10.14, -7.11, 18.49], [-4.03, -5.33, 19.38], [-2.06, -0.89, 19.38], [-10.03, -8.0, 20.27], [-8.16, -8.0, 20.27], [-2.06, -3.56, 20.27], [-4.06, -1.72, 21.24], [-10.16, -6.19, 21.22], [-1.98, -4.36, 21.94], [-8.22, -4.48, 22.11], [-10.13, -8.82, 21.98], [-3.98, -7.2, 22.93], [-2.08, -2.72, 22.9], [-1.88, -0.99, 23.98], [-8.1, -0.96, 23.77], [-10.26, -5.36, 24.36], [-4.01, -3.48, 25.0], [-10.24, -8.07, 24.9], [-9.89, -6.49, 25.71], [-8.04, -6.14, 25.83], [-1.9, -1.99, 25.44], [-8.33, -6.88, 46.31], [-5.71, -0.37, 46.73], [-1.03, -1.87, 45.97], [-4.34, -8.64, 45.84], [-0.96, -1.84, 43.84], [-9.12, -7.19, 43.65], [-4.3, -8.63, 43.59], [-6.37, -0.64, 43.25], [-4.36, -8.67, 41.32], [-7.06, -8.05, 41.02], [-6.39, -0.63, 41.01], [-9.76, -7.42, 40.72], [-6.38, -0.67, 38.77], [-1.0, -0.05, 38.48], [-9.75, -7.45, 38.47], [-7.74, -8.31, 38.18], [-9.74, -7.49, 36.23], [-7.06, -0.94, 35.93], [-7.73, -8.34, 35.93], [-1.68, -0.31, 35.63], [-7.72, -8.38, 33.69], [-10.42, -7.76, 33.39], [-1.67, -0.34, 33.38], [-7.74, -1.2, 33.09], [-1.67, -0.34, 31.18], [-8.42, -8.68, 30.84], [-7.79, -1.26, 30.83], [-11.14, -8.03, 30.52], [-7.81, -1.24, 28.59], [-9.13, -3.5, 27.94], [-5.77, -2.08, 28.2], [-5.21, -0.04, 28.2], [-9.68, -3.91, 46.31], [-3.02, -6.3, 46.73], [-6.42, -7.8, 45.97], [-5.68, -5.68, 45.84], [-6.34, -7.76, 43.84], [-2.39, -4.22, 43.65], [-5.65, -5.67, 43.59], [-3.68, -6.57, 43.25], [-5.71, -5.71, 41.32], [-8.41, -5.09, 41.02], [-3.69, -6.56, 41.01], [-3.03, -4.46, 40.72], [-3.69, -6.6, 38.77], [-6.39, -5.98, 38.48], [-3.02, -4.49, 38.47], [-9.08, -5.35, 38.18], [-3.01, -4.52, 36.23], [-4.37, -6.87, 35.93], [-9.08, -5.38, 35.93], [-7.06, -6.24, 35.63], [-9.07, -5.41, 33.69], [-3.69, -4.79, 33.39], [-7.06, -6.26, 33.38], [-5.04, -7.13, 33.09], [-7.06, -6.25, 31.16], [-9.76, -5.63, 30.88], [-5.09, -7.16, 30.86], [-4.4, -5.08, 30.49], [-5.07, -7.2, 28.68], [-2.47, -0.5, 27.52], [-11.2, -8.15, 28.42], [-10.57, -6.17, 27.38], [-2.95, -0.95, 46.31], [-4.36, -3.34, 46.73], [-7.76, -4.84, 45.97], [-7.03, -2.72, 45.84], [-7.69, -4.8, 43.84], [-3.74, -1.26, 43.65], [-6.99, -2.7, 43.59], [-5.02, -3.6, 43.25], [-7.05, -2.75, 41.32], [-1.68, -2.13, 41.02], [-5.04, -3.6, 41.01], [-4.37, -1.5, 40.72], [-5.03, -3.64, 38.77], [-7.73, -3.01, 38.48], [-4.37, -1.52, 38.47], [-2.35, -2.39, 38.18], [-4.36, -1.56, 36.23], [-5.71, -3.9, 35.93], [-2.35, -2.41, 35.93], [-8.41, -3.27, 35.63], [-2.34, -2.45, 33.69], [-5.04, -1.83, 33.39], [-8.4, -3.3, 33.38], [-6.39, -4.16, 33.09], [-8.41, -3.31, 31.14], [-3.01, -2.64, 30.6], [-6.4, -4.16, 30.84], [-5.78, -2.12, 30.48], [-6.46, -4.19, 28.61], [-7.77, -6.59, 28.47], [-4.57, -5.1, 28.29], [-3.9, -3.12, 27.84]], "largest_force_eV_per_A": 0.055}, "notes_on_the_results": {"warnings": ["The slab of RbLuO₂ carries a field, by which its levels are put 0.13 eV lower at the interface than in its middle. The values are less sure for that.", "In the slab of RbLuO₂, the elements' potentials have shifted from the bulk's by amounts that differ by 0.31 eV, and their mean places its edges.", "The joined cell has rearranged, moving an atom of O in BaTiO₃ by 1.2 Å, and another search could end elsewhere."]}, "run_times": ["structure search with the learned potential PET-MAD and D3 (206 atoms): 544 s on 16 vCPUs (AMD EPYC).", "r²SCAN+rVV10 potentials and edges of a bulk crystal in our DFT code (5 atoms): 7 s on 16 vCPUs (Intel Xeon).", "HSE06 band edges of a bulk crystal in our DFT code (5 atoms): 14 s on 16 vCPUs (Intel Xeon).", "r²SCAN+rVV10 potentials and edges of a bulk crystal in our DFT code (4 atoms): 2 s on 16 vCPUs (AMD EPYC).", "HSE06 band edges of a bulk crystal in our DFT code (4 atoms): 14 s on 16 vCPUs (AMD EPYC).", "r²SCAN+rVV10 relaxation of a slab in our DFT code, 3 runs (96 to 206 atoms): 440 to 3,687 s each on 16 vCPUs (AMD EPYC, Intel Xeon).", "r²SCAN+rVV10 single point of a slab in our DFT code, 2 runs (206 atoms): 666 to 1,111 s each on 60 vCPUs (Intel Xeon).", "r²SCAN+rVV10 relaxation of a slab in our DFT code, 2 runs (110 atoms): 92 to 113 s each on 16 vCPUs (AMD EPYC).", "r²SCAN+rVV10 single point of a slab in our DFT code, 2 runs (110 atoms): 153 to 180 s each on 16 vCPUs (AMD EPYC).", "r²SCAN+rVV10 single point of a slab in our DFT code (96 atoms): 215 s on 16 vCPUs (AMD EPYC)."]}